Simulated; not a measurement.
{"property": "segregation of a dopant, solute or vacancy to a planar fault", "host": "GaSb", "host_structure": "zinc-blende", "fault": "antiphase boundary on (1 1 0)", "guest": "Sb on a site of Ga, neutral", "series": ["Guests on sites of Ga at the antiphase boundary on (1 1 0) in zinc-blende GaSb"], "definition": "A segregation energy is that of the cell with the guest at a site, less that with it at the reference, 7.6 Å from the fault's middle. A negative one means that the fault binds the guest. The two elements change places across the boundary, so that as built like atoms bond, as many of each. The record is for this charge alone, which needn't be the stable one.", "method": "r²SCAN in VASP 6.6.1, with plane waves and PAW, in a fixed periodic cell of 128 sites, in which the faults lie 17 Å apart and the guest 10.6 Å from its images. The learned potential PET-MAD, which knows no charge, relaxed 16 starts, with the guest or its neighbours pushed off each site. r²SCAN relaxed every atom, from each ideal site, and from six pushes of the guest or a neighbour, shaken and without symmetry. It took the PAW files Ga and Sb_GW, and our own optimiser moved the atoms. Any Bader charges are critic2's, on VASP's grid, and any moments are within the PAW spheres. The plane waves had a cutoff of 350 eV, with Gaussian smearing of 0.01 eV, and energies are taken to zero width. The k-mesh was 2×2×1, shifted off Γ. Each final structure was run with and without spin, unless it had closed shells and a gap of over 0.4 eV, and the lower state kept. HSE06 and PBEsol repeated the main sites as single points on r²SCAN's structures, at 350 and 350 eV. The structures were scaled by 0.999 for PBEsol, which brings the pure host to that functional's own volume. HSE06 began from r²SCAN's spin, at the one k-point (¼, ¼, ¼) and with a coarser grid for the orbitals, and its energies add r²SCAN's change from those to its own mesh and grid. There is no spin–orbit coupling, and no vibration or temperature. Neighbours are listed out to 3.24 Å, or to 1.22 times the nearest one's distance if that is more. The clean fault's and the perfect crystal's values are from smaller cells, with their own meshes and cutoffs.", "known_errors": "No segregation energy has been checked against a measurement. Wider or longer cells moved ten guests' energies by 0.003 eV (3%) on average, and at most by 0.019. A search with about three times the starts, and harder shakes, changed one of 32 cases drawn at random by over 0.01 eV: an interstitial H, by 0.08. None of those guests had a lone pair. Any checks and tests that are quoted were made in another program, our DFT code, on like cells. On 33 cases in semiconductors, the two programs' segregation energies differed on average by 0.005 eV (2%) in r²SCAN and 0.004 (2%) in HSE06, and at most by 0.04 of 1.5 eV.", "doubts": ["Some of these results are doubtful; see the notes after them."], "segregation_energy_on_the_site_nearest_the_fault's_middle_eV": {"r2SCAN": -0.132, "HSE06": -0.204, "PBEsol": -0.157}, "agreement": "The methods agree on the sign. They span 0.072, or 44% of their mean size.", "sites": [{"height_ang": -0.99, "segregation_energy_eV": {"r2SCAN": -0.132, "HSE06": -0.204, "PBEsol": -0.157}, "r2SCAN": {"without_the_guest": {"neighbours_ang": "1 Ga at 2.433, 3 Sb at 2.671"}, "neighbours_ang": "1 Ga at 2.694, 1 Sb at 2.862, 1 Sb at 2.871", "move_off_the_site_ang": 0.38, "bader_charge_e": 0.0, "gap_on_a_mesh_that_misses_the_band_edges_eV": 0.9}}, {"height_ang": -3.27, "segregation_energy_eV": {"r2SCAN": -0.073, "HSE06": -0.073, "PBEsol": -0.072}, "r2SCAN": {"without_the_guest": {"neighbours_ang": "2 Sb at 2.652, 1 Sb at 2.658, 1 Sb at 2.670"}, "neighbours_ang": "1 Sb at 2.916, 2 Sb at 2.943, 1 Sb at 2.981", "move_off_the_site_ang": 0.07, "bader_charge_e": 0.2, "gap_on_a_mesh_that_misses_the_band_edges_eV": 0.54}}, {"height_ang": -5.43, "segregation_energy_eV": {"r2SCAN": 0.026}, "r2SCAN": {"without_the_guest": {"neighbours_ang": "4 Sb at 2.655"}, "neighbours_ang": "2 Sb at 2.938, 2 Sb at 2.952", "move_off_the_site_ang": 0.01, "bader_charge_e": 0.2, "gap_on_a_mesh_that_misses_the_band_edges_eV": 0.48}}, {"height_ang": -7.59, "role": "the reference", "stands_at_eV": 0.0, "r2SCAN": {"without_the_guest": {"neighbours_ang": "4 Sb at 2.656"}, "neighbours_ang": "2 Sb at 2.931, 1 Sb at 2.935, 1 Sb at 2.981", "move_off_the_site_ang": 0.06, "bader_charge_e": 0.2, "gap_on_a_mesh_that_misses_the_band_edges_eV": 0.51}}], "relaxation_volume_at_the_reference_from_the_cell's_pressure_r2SCAN_ang3": 22.0, "clean_fault_r2SCAN": {"energy_mJ_per_m2": 201, "expansion_along_the_normal_ang": 0.016, "volume_for_each_site_ang3": 28.86}, "perfect_crystal_r2SCAN": {"space_group": "F-43m (216)", "unstrained_cell_to_which_the_indices_refer": {"a_ang": 6.133, "b_ang": 6.133, "c_ang": 6.133, "alpha": 90.0, "beta": 90.0, "gamma": 90.0}, "bulk_modulus_at_fixed_shape_and_sites_GPa": 54, "unstrained_gap_on_its_own_denser_mesh_eV": 0.44}, "structures_r2SCAN": {"about": "The atoms are those nearest the guest, in Å from it, with z along the fault's normal.", "cell_ang": [[8.673, -6.133, 0.0], [8.673, 6.133, 0.0], [0.0, 0.0, 34.724]], "at_a_height_of_-0.99_ang": ["Sb 0.000 0.000 0.000", "Ga -0.346 -1.712 2.052", "Sb -0.331 -1.744 -2.245", "Sb -2.561 1.296 -0.093", "Sb 2.915 2.060 -0.055", "Ga 4.061 -0.304 0.083", "Ga 1.853 2.958 -2.279", "Sb 1.807 2.918 2.369", "Sb -0.300 -0.277 4.316", "Ga 1.895 -3.208 -2.227", "Sb 1.853 -3.237 2.234", "Ga -0.289 -0.146 -4.386", "Sb -2.469 2.909 2.246", "Ga -2.463 2.944 -2.221", "Ga -2.534 -3.235 -2.184", "Sb -2.502 -3.252 2.212", "Ga -4.659 -0.370 0.079", "Ga 4.020 -1.692 2.066", "Sb 4.040 -1.664 -2.201"], "at_the_reference": ["Sb 0.000 0.000 0.000", "Sb -2.361 1.734 -0.077", "Sb 2.361 1.735 -0.077", "Sb -0.001 -1.616 -2.450", "Sb -0.002 -1.712 2.440", "Ga -0.001 0.080 4.363", "Ga 4.377 0.031 -0.053", "Ga -4.378 0.030 -0.054", "Ga 2.214 -3.100 2.168", "Ga -2.217 -3.101 2.168", "Ga 2.192 3.143 2.155", "Ga -2.202 -3.066 -2.256", "Ga 2.199 -3.066 -2.258", "Ga -2.193 3.143 2.154", "Ga 2.191 3.161 -2.288", "Ga -2.192 3.162 -2.288", "Ga -0.001 0.057 -4.491"]}, "notes_on_the_results": {"doubts": ["The two farthest sites differ by 0.026 eV, or 20% of the largest energy near the fault, so the reference is that uncertain."]}, "run_times": ["r²SCAN relaxation of the perfect crystal, in VASP (2 atoms): 129 s on 16 vCPUs (AMD EPYC).", "a search of a boundary's structures on the learned potential PET-MAD (32 atoms): 47 s on 16 vCPUs (AMD EPYC).", "r²SCAN relaxation of a fault, with single points of it and of the perfect crystal, in VASP (32 atoms): 2,581 s on 32 vCPUs (AMD EPYC).", "a search of a guest's sites and forms on the learned potential PET-MAD (128 atoms): 77 s on 16 vCPUs (AMD EPYC).", "r²SCAN runs of the wide cell without a guest, in VASP, 2 runs (128 atoms): 477 to 2,312 s each on 32 vCPUs (AMD EPYC).", "r²SCAN relaxation and single point of a guest at one site, in VASP, 28 runs (128 atoms): 1,119 to 3,151 s each on 32 vCPUs (AMD EPYC, Intel Xeon).", "HSE06 single points on r²SCAN's structures, in VASP, 3 runs (128 atoms): 817 to 983 s each on 32 vCPUs (AMD EPYC).", "PBEsol search for the perfect crystal's volume, in VASP (2 atoms): 32 s on 16 vCPUs (AMD EPYC).", "PBEsol single points on r²SCAN's structures, in VASP, 3 runs (128 atoms): 98 to 483 s each on 32 vCPUs (AMD EPYC)."]}